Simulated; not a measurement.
{"formula": "Zr6TaRh5", "space_group": "Immm", "property": "Bader charges", "method": {"name": "r²SCAN, with Bader's analysis of the density", "program": "our DFT code", "known_error": "In our tests on over 100 crystals, our DFT code's and VASP's mean charges of an element differed by 0.01 e in the median, and by about 0.3 e at most, in perchlorates, where our DFT code's match a calculation with all the electrons."}, "notes": ["Sites are numbered by element in the order of the structure's list, and are given only where an element's atoms differ by 0.05 e or more.", "A Bader charge is not an oxidation state: in a salt it's usually smaller, and in an alloy it also counts how the atoms share the space.", "Our own script averages the atoms' charges, and gives any maximum of the density on a bond between two like atoms of a non-metal or metalloid to those atoms.", "Electrons between the atoms, as in an electride, count as an atom's unless the density has a maximum there.", "The values leave out spin–orbit coupling."], "values": {"mean_charges_e": {"Zr": 1.43, "Ta": -0.73, "Rh": -1.57}, "charges_of_unlike_sites_e": {"Zr1": 1.37, "Zr2": 1.46}, "mean_basin_volumes_Å3": {"Zr": 14.0, "Ta": 21.4, "Rh": 22.0}}, "structure": {"cell": {"a": 4.64, "b": 6.691, "c": 13.869}, "sites": [["Zr", "4g", 0, 0.2522, 0], ["Zr", "8l", 0, 0.2492, 0.3325], ["Ta", "2b", 0, 0.5, 0.5], ["Rh", "2c", 0.5, 0.5, 0], ["Rh", "4i", 0, 0, 0.1677], ["Rh", "4j", 0.5, 0, 0.3309]], "relaxed_in": "r²SCAN", "starting_structure": "a guess, made by putting other elements into a known structure and scaling its cell"}, "ground_state": {"method": "r²SCAN", "program": "our DFT code", "energy_above_hull_meV_per_atom": 75, "magnetic_order": "none"}, "run_times": {"this_property": ["Our DFT code, r²SCAN single point with Bader charges (12 atoms, 432 k-points): 14 s on 16 vCPUs (AMD EPYC)."]}}